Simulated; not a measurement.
{"formula": "La3NSe3", "space_group": "Pnma", "property": "band gap", "method": {"name": "HSE06, without phonons or spin–orbit coupling, but for the values that name the coupling", "program": "dft", "known_error": "In our tests on 150 semiconductors to which it gave 1 to 4 eV, HSE06 missed the measured gap by 0.3 eV on average, and was up to about 1 eV too narrow in ionic ones."}, "caution": "The crystal's structure or ground state is in some doubt; see the notes after the results.", "values": {"band_gap_eV": 1.86, "gap_type": "direct", "valence_top_at": "Γ", "conduction_bottom_at": "Γ", "least_direct_gap_eV": 1.86, "band_gap_with_spin_orbit_eV": 1.82}, "structure": {"cell": {"a": 12.778, "b": 4.253, "c": 13.566}, "sites": [["La", "4c", 0.0322, 0.25, 0.1553], ["La", "4c", 0.0866, 0.25, 0.6288], ["La", "4c", 0.2204, 0.25, 0.8686], ["N", "4c", 0.0531, 0.25, 0.7966], ["Se", "4c", 0.0808, 0.25, 0.3924], ["Se", "4c", 0.2676, 0.25, 0.2001], ["Se", "4c", 0.3621, 0.25, 0.5039]], "relaxed_in": "r²SCAN+rVV10", "starting_structure": "a guess, made by putting other elements into another crystal's structure, and relaxing or resizing it with learned potentials"}, "ground_state": {"method": "r²SCAN+rVV10", "program": "dft", "energy_above_hull_meV_per_atom": 0, "band_gap_eV": 1.48, "magnetic_order": "none"}, "notes_on_the_results": {"notes": ["The gap with spin–orbit coupling is HSE06's, less the 0.04 eV that the coupling takes from the gap in r²SCAN on this structure.", "The remaining notes are on the crystal's structure and ground state.", "Learned potentials relaxed some other structures of this formula and put them higher, and DFT didn't calculate them, so one may still be lower."]}, "run_times": {"this_property": ["HSE06 single point with band energies (28 atoms, 12 k-points, bands at 4 k-points): 41 s on 32 vCPUs (AMD EPYC).", "r²SCAN single point (28 atoms, 12 k-points): 34 s on 4 vCPUs (Intel Xeon).", "r²SCAN single point (28 atoms, 48 k-points): 19 s on 16 vCPUs (AMD EPYC).", "r²SCAN single point with band energies (28 atoms, 12 k-points, bands at 45 k-points): 35 s on 16 vCPUs (AMD EPYC).", "r²SCAN single point with band energies (28 atoms, 12 k-points, bands at 4 k-points): 38 s on 4 vCPUs (AMD EPYC).", "r²SCAN+SOC single point with band energies (28 atoms, 12 k-points, with a search for the band edges over many further k-points): 85 s on 16 vCPUs (AMD EPYC).", "Together these used 64 vCPU-minutes.", "Of these, the runs added for a study of the band edges with spin–orbit coupling (methods run: r²SCAN, r²SCAN+SOC) used 42 vCPU-minutes.", "A calculation may also rest on runs that weren't added for it."]}}